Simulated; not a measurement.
{"series": "Local modes of Be_Ga–F_N in wurtzite GaN, by charge", "what_changes": "the charge", "about": "These values are gathered from the members' own records, and the series may have further members that aren't given here. A pair of members is compared in the methods that have both. The methods disagree on it if two put it in opposite orders, each by more than any stated margin, and it's otherwise too close to tell if one is within that margin. Signs are counted likewise. A percentage is null where the mean size is within the margin. Agreement between methods doesn't show that they're right.", "quantities": [{"quantity": "the harmonic wavenumber of the highest local vibrational mode of the defect's light atoms and their neighbours, in cm⁻¹", "methods_and_checks": ["Plane-wave PAW DFT in VASP, by finite displacements, in cells of 64 to 224 sites. Each method relaxes the defect itself, on one fixed lattice. A mode counts as local only outside the host's phonon bands, so a defect with none may still vibrate faster than one whose mode lies in a gap between them. Another method's value is for the mode that is highest in r²SCAN, though it may not be that method's own highest. It's r²SCAN's value times their ratio, which may be from a smaller cell or fewer k-points. A small v is a vacancy. For modes of heavier atoms, r²SCAN passed a check against 45 measured lines in semiconductors, with none in an oxide. It found no mode for one. Its harmonic values of the rest were 2.0% off on average and 9% at worst, and its changes between defects in one host were 8% off, with the right sign in 269 of the 270 that were over 3%. HSE06 was about 2% off, and PBEsol and RPBE 3 to 4% too low."], "members": [{"member": "-1", "note": "In r²SCAN it lies 2% above the host's phonon bands, but so near them that the longest longitudinal optical waves, which the cell lacks, may reach it. The light atom with the largest share is Be (18%), which is nearest to F at 1.63 Å and N at 1.75 Å.", "r²SCAN": 754.0, "HSE06": 762.0, "PBEsol": 731.0, "RPBE": 740.0}, {"member": "+1", "note": "In r²SCAN it lies 7% above the host's phonon bands. The light atom with the largest share is Be (52%), which is nearest to N at 1.70 Å and N at 1.70 Å.", "r²SCAN": 795.0, "HSE06": 801.0, "PBEsol": 787.0, "RPBE": 814.0}], "agreement": {"margin": 10.0, "all methods": {"on_each_member's_sign": {"agree": 2, "disagree": 0}, "on_each_pair's_order": {"agree": 1, "disagree": 0}}, "HSE06 against r²SCAN": {"on_each_member's_sign": {"agree": 2, "disagree": 0}, "on_each_pair's_order": {"agree": 1, "disagree": 0}, "mean_difference": 7.0, "mean_absolute_difference_as_percent_of_the_mean_size": 0.9, "mean_absolute_difference_in_changes_between_members_as_percent_of_their_mean_size": 4.9}, "PBEsol against r²SCAN": {"on_each_member's_sign": {"agree": 2, "disagree": 0}, "on_each_pair's_order": {"agree": 1, "disagree": 0}, "mean_difference": -15.5, "mean_absolute_difference_as_percent_of_the_mean_size": 2.0, "mean_absolute_difference_in_changes_between_members_as_percent_of_their_mean_size": 36.6}, "RPBE against r²SCAN": {"on_each_member's_sign": {"agree": 2, "disagree": 0}, "on_each_pair's_order": {"agree": 1, "disagree": 0}, "mean_difference": 2.5, "mean_absolute_difference_as_percent_of_the_mean_size": 2.1, "mean_absolute_difference_in_changes_between_members_as_percent_of_their_mean_size": 80.5}}}]}